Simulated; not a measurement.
{"material": "amorphous Si₅₉Ta₂₃Sc₁₈ oxynitride with 25% N", "family": "silicate, aluminate and oxynitride glasses", "design": {"Al": 0, "Mg": 0, "Sr": 0, "La": 0, "Y": 0, "Sc": 18, "Ta": 23, "Ti": 0, "nitrogen": 25}, "nominal_atomic_percent": {"Si": 21.07, "Ta": 8.21, "Sc": 6.43, "O": 48.21, "N": 16.07}, "method": "One small cell of this glass, which a learned potential quenched from the melt. r²SCAN in the DFT code relaxed the atoms without spin, in a cell whose volume the potential had set, and HSE06 was run on the result. A gap lies between a cell's highest filled and lowest empty levels at Γ, so tail and defect states count. The formation energy is from the elements' crystals and O₂ and N₂ molecules, with no correction. The quench is many orders of magnitude faster than any real melt's, and the glass has no hydrogen or pores, so a deposited film may be denser or lighter. This composition may crystallise, unmix or lose nitrogen when it is really melted.", "check_against_measurements": "None of these values has been checked against measurements.", "atoms_in_the_cell": {"N": 13, "O": 37, "Sc": 5, "Si": 17, "Ta": 6}, "shows_crystalline_order": false, "formation_energy_ev_per_atom": -2.475, "r2scan_gap_ev": 3.081, "hse06_gap_ev": 3.964, "relaxation": {"converged": true, "steps": 11, "energy_change_ev": -0.303, "largest_force_left_ev_per_angstrom": 0.05}, "structure_from_the_learned_potential": {"cubic_cell_side_angstrom": 10.221, "positions_angstrom": {"N": [[4.584, 0.329, 9.96], [3.093, 8.542, 8.646], [0.757, 7.26, 0.79], [4.481, 4.635, 5.737], [7.238, 5.35, 6.245], [8.23, 1.906, 3.025], [9.85, 1.755, 8.108], [10.177, 9.503, 9.381], [7.676, 5.648, 9.107], [9.113, 2.202, 5.85], [0.875, 8.294, 7.066], [9.293, 4.471, 4.321], [9.873, 4.542, 6.965]], "O": [[9.952, 1.57, 0.701], [3.034, 5.715, 1.164], [2.8, 9.749, 2.146], [2.091, 5.906, 8.448], [1.902, 1.157, 9.424], [6.457, 3.029, 4.705], [9.734, 9.918, 2.551], [0.658, 5.045, 2.124], [3.436, 7.329, 5.699], [1.987, 4.748, 4.358], [7.699, 0.331, 0.77], [8.201, 7.655, 0.546], [8.073, 4.872, 1.449], [1.716, 9.773, 4.838], [3.186, 1.592, 3.995], [5.996, 3.316, 2.162], [9.125, 9.761, 6.135], [9.994, 4.4, 9.617], [8.147, 7.999, 7.609], [5.578, 5.375, 0.721], [7.471, 0.648, 7.895], [1.54, 2.109, 5.969], [1.983, 7.104, 3.202], [1.587, 3.629, 7.891], [4.089, 2.686, 8.839], [4.677, 6.26, 3.063], [0.503, 2.671, 3.503], [6.336, 3.155, 7.342], [3.324, 2.244, 1.12], [5.936, 8.38, 8.872], [9.318, 6.957, 5.549], [6.939, 3.146, 9.952], [5.673, 0.935, 3.068], [3.411, 0.316, 6.432], [4.528, 7.855, 0.77], [10.04, 6.596, 8.708], [4.969, 5.874, 8.124]], "Sc": [[3.544, 4.471, 7.847], [7.97, 9.209, 9.544], [1.157, 9.007, 2.996], [5.993, 1.731, 8.849], [8.18, 3.836, 8.329]], "Si": [[0.288, 0.955, 9.508], [6.598, 2.286, 3.264], [1.665, 6.299, 1.806], [0.661, 5.061, 8.347], [4.514, 6.353, 1.41], [6.668, 4.194, 0.972], [4.518, 8.83, 9.636], [0.379, 2.829, 6.905], [8.893, 0.843, 1.758], [6.099, 4.03, 5.958], [8.918, 5.358, 5.734], [8.795, 0.93, 6.941], [3.391, 1.573, 9.811], [0.614, 4.307, 3.572], [9.44, 8.217, 6.6], [9.21, 2.676, 4.22], [2.418, 0.973, 5.285]], "Ta": [[6.655, 6.605, 7.912], [2.667, 8.746, 6.716], [3.891, 0.97, 2.369], [3.561, 5.8, 4.561], [9.098, 6.053, 0.304], [1.145, 7.992, 9.17]]}}, "structure_relaxed_by_dft": {"cubic_cell_side_angstrom": 10.221, "positions_angstrom": {"N": [[4.576, 0.322, 9.945], [3.048, 8.528, 8.694], [0.741, 7.235, 0.807], [4.497, 4.652, 5.664], [7.279, 5.302, 6.306], [8.253, 1.894, 3.026], [9.835, 1.767, 8.107], [10.126, 9.544, 9.427], [7.661, 5.648, 9.103], [9.08, 2.23, 5.865], [0.877, 8.308, 7.083], [9.284, 4.477, 4.303], [9.899, 4.567, 6.948]], "O": [[9.965, 1.619, 0.71], [3.039, 5.692, 1.145], [2.895, 9.732, 2.239], [2.118, 5.864, 8.423], [1.899, 1.128, 9.415], [6.486, 3.074, 4.642], [9.833, 9.933, 2.513], [0.683, 5.008, 2.124], [3.452, 7.331, 5.691], [1.954, 4.767, 4.408], [7.746, 0.299, 0.802], [8.218, 7.637, 0.489], [8.074, 4.88, 1.409], [1.705, 9.758, 4.845], [3.192, 1.616, 4.074], [6.026, 3.286, 2.097], [9.151, 9.78, 6.143], [9.982, 4.438, 9.587], [8.139, 7.999, 7.602], [5.572, 5.361, 0.692], [7.461, 0.643, 7.908], [1.5, 2.088, 5.978], [2.027, 7.073, 3.175], [1.58, 3.595, 7.911], [4.069, 2.693, 8.879], [4.676, 6.25, 3.051], [0.495, 2.671, 3.524], [6.269, 3.115, 7.27], [3.289, 2.218, 1.139], [5.91, 8.366, 8.871], [9.353, 6.974, 5.552], [6.94, 3.153, 9.887], [5.665, 0.953, 3.076], [3.364, 0.283, 6.483], [4.517, 7.843, 0.772], [10.057, 6.637, 8.706], [4.994, 5.819, 8.079]], "Sc": [[3.529, 4.475, 7.871], [7.917, 9.224, 9.559], [1.197, 8.987, 3.035], [5.966, 1.756, 8.784], [8.162, 3.876, 8.235]], "Si": [[0.277, 1.006, 9.517], [6.62, 2.281, 3.221], [1.674, 6.273, 1.795], [0.683, 5.049, 8.325], [4.512, 6.337, 1.395], [6.684, 4.194, 0.915], [4.505, 8.833, 9.646], [0.374, 2.838, 6.923], [8.942, 0.844, 1.765], [6.098, 4.039, 5.917], [8.937, 5.372, 5.719], [8.78, 0.942, 6.952], [3.378, 1.555, 9.83], [0.616, 4.299, 3.585], [9.426, 8.238, 6.611], [9.194, 2.682, 4.236], [2.384, 0.945, 5.332]], "Ta": [[6.656, 6.613, 7.926], [2.665, 8.706, 6.771], [3.872, 1.016, 2.443], [3.543, 5.832, 4.531], [9.146, 6.064, 0.33], [1.08, 8.053, 9.231]]}}, "run_times": ["a learned potential's quench at 7 K/ps in LAMMPS, 4 melts to a run, 4 runs (398 to 403 atoms): 4,230 to 4,466 s each on 4 vCPUs (AMD EPYC).", "a learned potential's quench of 6 small cells in LAMMPS (78 atoms): 223 s on 4 vCPUs (AMD EPYC).", "r²SCAN relaxation, 6 runs (78 to 81 atoms): 32 to 181 s each on 16 vCPUs (AMD EPYC, Intel Xeon).", "r²SCAN single point, 6 runs (78 to 81 atoms): 5 to 14 s each on 16 vCPUs (AMD EPYC, Intel Xeon).", "HSE06 single point, 6 runs (78 to 81 atoms): 14 to 49 s each on 16 vCPUs (AMD EPYC, Intel Xeon)."]}